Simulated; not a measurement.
{"formula": "GdBi2O4At", "space_group": "P4/mmm", "property": "band gap", "method": {"name": "HSE06, without phonons or spin–orbit coupling", "program": "dft", "known_error": "In our tests on 56 compounds of Tl, Pb or Bi, HSE06 without spin–orbit coupling missed the measured gap by 0.5 eV on average, and was usually too wide."}, "notes": ["Whether the gap is direct is judged in the zone of the magnetic cell, which is twice as large as the crystal's primitive cell and folds its bands.", "Spin–orbit coupling, which is left out, may narrow or close this gap.", "In our tests on 266 insulators with bismuth, it took 0.45 eV off the gap in the median, and up to 1.7.", "HSE06 with spin–orbit coupling isn't set up here for magnets.", "The remaining notes are on the crystal's structure and ground state.", "Nearly all the compounds of At from which the hull is built are copies of like elements' compounds, so a missing competing phase is likelier than usual.", "Spin–orbit coupling, left out unless a result names it, is strong in At. In our r²SCAN tests it raised four astatides' formation energies by 0.2 eV per At atom, lowered KAtF₄'s by as much, and narrowed the astatides' gaps by up to 0.9 eV.", "The ground state's two gaps alone don't show whether spin–orbit coupling has inverted the bands.", "r²SCAN can choose the wrong magnetic order, or give one to a crystal that really has none."], "caution": "The crystal's structure or ground state is in some doubt; see the notes after the results.", "structure": {"cell": {"a": 3.95, "c": 9.862}, "sites": [["Gd", "1a", 0, 0, 0], ["Bi", "2h", 0.5, 0.5, 0.2512], ["O", "4i", 0, 0.5, 0.1423], ["At", "1b", 0, 0, 0.5]], "relaxed_in": "r²SCAN", "starting_structure": "a guess, made by putting other elements into another crystal's structure, with its cell estimated from like compounds, by learned potentials and a fit to DFT's volumes"}, "values": {"band_gap_eV": 1.2, "gap_type": "indirect", "least_direct_gap_eV": 1.81, "band_gap_with_spin_orbit_eV": null}, "ground_state": {"method": "r²SCAN", "program": "dft", "energy_above_hull_meV_per_atom": 0, "band_gap_eV": 0.9, "band_gap_with_spin_orbit_eV": 0.36, "magnetic_order": "antiferromagnetic", "kind_of_order_is_decided_in_this_method": false}, "notes_on_the_results": {"notes": ["The remaining notes are on the crystal's structure and ground state.", "The magnetic order is undecided, since the lowest states are too close to rank with confidence."]}, "run_times": {"this_property": ["HSE06 single point with band energies (16 atoms, 32 k-points, bands at 1 k-point, spin-polarised): 77 s on 16 vCPUs (Intel Xeon).", "PBEsol+U single point (16 atoms, 9 k-points, spin-polarised): 12 s on 4 vCPUs (Intel Xeon).", "HSE06 single point (16 atoms, 32 k-points, spin-polarised): 23 s on 16 vCPUs (Intel Xeon).", "Together these used 27 vCPU-minutes."]}}